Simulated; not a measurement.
{"property": "segregation of a dopant, solute or vacancy to a planar fault", "host": "Au", "host_structure": "fcc", "fault": "top of the slip by 1/6[1 1 -2] on (1 1 1)", "guest": "Se on a site of Au", "series": ["Guests on sites of Au at the top of the slip by 1/6[1 1 -2] on (1 1 1) in fcc Au"], "definition": "A segregation energy is that of the cell with the guest at a site, less that with it at the reference, 10.8 Å from the fault's middle. A negative one means that the fault binds the guest. The crystal has slipped by 0.55 of the vector, where its energy is highest, so a negative one lowers the barrier to slip.", "method": "r²SCAN, with plane waves and PAW, in a fixed periodic cell of 108 sites, in which the faults lie 22 Å apart and the guest 10.1 Å from its images. The learned potential PET-MAD, which knows no charge, relaxed 15 starts, with the guest or its neighbours pushed off each site. r²SCAN relaxed every atom, from each ideal site, keeping each start's symmetry, with each atomic plane's centre held sideways. The plane waves faded out smoothly about a cutoff of 450 eV, with Gaussian smearing of 0.2 eV, and energies are taken to zero width. It was relaxed on 4×4×1 k-points, and its energy is on 6×6×2. The DFT code's search for lower electronic states ran on each final structure, on the coarser mesh, and included magnetic ones. PBEsol and RPBE repeated the main sites as single points on r²SCAN's structures, at 330 and 330 eV. The structures were scaled by 0.990 for PBEsol and 1.018 for RPBE, which brings the pure host to that functional's own volume. There is no spin–orbit coupling, and no vibration or temperature. Neighbours are listed out to 3.56 Å, or to 1.22 times the nearest one's distance if that is more.", "known_errors": "These segregation energies haven't been checked against measurements. Wider or longer cells, or denser k-meshes, moved the energies of ten substitutional solutes in nonmagnetic elemental metals by 0.005 eV (5%) on average, and at most by 0.02. Larger cells weren't tried in compounds. A search with three times the starts and no symmetry changed one of 13 cases drawn at random, none of them an interstitial, by over 0.01 eV. That was Ni in TiN, by 0.06, which can leave its site in several directions. A metal's expansion is an estimate, corrected by the finer mesh's stress and a guessed stiffness, and can differ by 0.05 Å from its relaxed structure's.", "segregation_energy_on_the_site_nearest_the_fault's_middle_eV": {"r2SCAN": -0.123, "PBEsol": -0.056, "RPBE": -0.094}, "agreement": "The methods agree on the sign. They span 0.067, or 74% of their mean size.", "sites": [{"height_ang": -1.23, "segregation_energy_eV": {"r2SCAN": -0.123, "PBEsol": -0.056, "RPBE": -0.094}, "r2SCAN": {"without_the_guest": {"neighbours_ang": "2 Au at 2.857, 6 Au at 2.916, 3 Au at 2.924, 1 Au at 3.462", "bader_charge_e": 0.0}, "neighbours_ang": "4 Au at 2.736, 2 Au at 2.978, 1 Au at 3.022, 1 Au at 3.150, 4 Au at 3.236", "move_off_the_site_ang": 0.4, "bader_charge_e": -0.12, "segregation_on_the_coarser_mesh_eV": -0.159}}, {"height_ang": -3.62, "segregation_energy_eV": {"r2SCAN": -0.026, "PBEsol": 0.005, "RPBE": -0.018}, "r2SCAN": {"without_the_guest": {"neighbours_ang": "9 Au at 2.916, 3 Au at 2.924", "bader_charge_e": 0.0}, "neighbours_ang": "2 Au at 2.737, 1 Au at 2.839, 2 Au at 2.912, 2 Au at 2.959, 2 Au at 3.042, 1 Au at 3.106, 2 Au at 3.176", "move_off_the_site_ang": 0.27, "bader_charge_e": -0.11, "segregation_on_the_coarser_mesh_eV": -0.045}}, {"height_ang": -6.0, "segregation_energy_eV": {"r2SCAN": 0.0}, "r2SCAN": {"without_the_guest": {"neighbours_ang": "12 Au at 2.916", "bader_charge_e": 0.0}, "neighbours_ang": "6 Au at 2.943, 3 Au at 2.954, 3 Au at 2.960", "move_off_the_site_ang": 0.0, "bader_charge_e": -0.12, "segregation_on_the_coarser_mesh_eV": -0.006}}, {"height_ang": -8.38, "segregation_energy_eV": {"r2SCAN": 0.005}, "r2SCAN": {"without_the_guest": {"neighbours_ang": "12 Au at 2.916", "bader_charge_e": 0.0}, "neighbours_ang": "6 Au at 2.943, 6 Au at 2.957", "move_off_the_site_ang": 0.0, "bader_charge_e": -0.12, "segregation_on_the_coarser_mesh_eV": 0.009}}, {"height_ang": -10.76, "role": "the reference", "stands_at_eV": 0.0, "r2SCAN": {"without_the_guest": {"neighbours_ang": "12 Au at 2.917", "bader_charge_e": 0.0}, "neighbours_ang": "6 Au at 2.944, 6 Au at 2.957", "move_off_the_site_ang": 0.0, "bader_charge_e": -0.12}}], "change_in_the_fault's_energy_for_each_percent_of_those_sites_mJ_per_m2": {"about": "It's an estimate for dilute guests spread at random, with no segregation. One part sums the energies on the 6 atomic planes of Au nearest the fault, and is uncertain by about 0.7, from the reference alone. The other is from the fault's own stress, as each per cent changes the lattice by +0.075%, taken as alike along all axes.", "r2SCAN": -4.6, "its_parts": {"from_the_sites": -6.5, "from_the_lattice": 1.8}}, "relaxation_volume_at_the_reference_from_the_cell's_pressure_r2SCAN_ang3": 3.9, "clean_fault_r2SCAN": {"energy_mJ_per_m2": 76.1, "expansion_along_the_normal_ang": 0.09, "volume_for_each_site_ang3": 17.62}, "perfect_crystal_r2SCAN": {"space_group": "Fm-3m (225)", "unstrained_cell_to_which_the_indices_refer": {"a_ang": 4.124, "b_ang": 4.124, "c_ang": 4.124, "alpha": 90.0, "beta": 90.0, "gamma": 90.0}, "bulk_modulus_at_fixed_shape_and_sites_GPa": 154}, "structures_r2SCAN": {"about": "The atoms are those nearest the guest, in Å from it, with z along the fault's normal.", "cell_ang": [[8.749, -5.051, 0.0], [0.0, 10.103, 0.0], [0.802, 0.463, 21.524]], "at_a_height_of_-1.23_ang": ["Se 0.000 0.000 0.000", "Au -1.238 -2.424 -0.266", "Au -2.718 0.140 -0.266", "Au 1.103 -1.087 2.257", "Au -0.390 1.499 2.257", "Au 1.805 -2.353 -0.269", "Au -1.135 2.740 -0.269", "Au -1.188 -0.686 -2.693", "Au -1.890 -1.091 2.271", "Au 1.746 2.707 -0.279", "Au 3.218 0.159 -0.279", "Au 1.726 -0.680 -2.654", "Au 0.274 1.835 -2.654", "Au 2.547 1.470 2.185", "Au 0.278 -3.189 -2.644", "Au -2.622 1.835 -2.644", "Au -0.387 -3.590 2.206", "Au -3.303 1.460 2.206", "Au 3.163 1.826 -2.652", "Au -0.393 -0.227 4.610", "Au 3.990 -1.061 2.194", "Au 1.076 3.986 2.194", "Au -4.138 -2.389 -0.258", "Au 0.339 -4.854 -0.256", "Au -4.034 2.721 -0.256", "Au 2.530 -3.598 2.207", "Au -1.851 3.990 2.207", "Au -4.117 -0.699 -2.670", "Au -2.664 -3.215 -2.670", "Au 1.079 2.303 4.599"], "at_the_reference": ["Se 0.000 0.000 0.000", "Au 1.471 2.549 0.001", "Au 2.943 -0.001 0.001", "Au -1.471 -2.549 -0.001", "Au -2.943 0.001 -0.001", "Au 1.472 -2.550 0.000", "Au -1.472 2.550 0.000", "Au 1.475 0.851 2.418", "Au -1.475 -0.851 -2.418", "Au 0.001 -1.701 2.419", "Au 1.472 -0.851 -2.419", "Au -1.472 0.851 2.419", "Au -0.001 1.701 -2.419", "Au 2.912 1.681 -2.390", "Au -2.912 -1.681 2.390", "Au 0.001 -3.362 -2.390", "Au 2.912 -1.682 2.390", "Au -2.912 1.682 -2.390", "Au -0.001 3.362 2.390", "Au -4.375 -2.526 0.000", "Au 0.000 -5.051 0.000", "Au -4.375 2.526 0.000", "Au 2.922 3.370 2.393", "Au -4.379 -0.845 -2.393", "Au 4.379 0.845 2.393", "Au -2.922 -3.370 -2.393", "Au 1.457 -4.216 2.392", "Au 2.922 -3.370 -2.392", "Au -2.922 3.370 2.392", "Au -1.457 4.216 -2.392"]}, "run_times": ["r²SCAN relaxation of the perfect crystal, in the DFT code (1 atoms): 12 s on 8 vCPUs (AMD EPYC).", "r²SCAN single points of the perfect crystal, in the DFT code (9 atoms): 137 s on 8 vCPUs (AMD EPYC).", "r²SCAN relaxations and single points along a slip, in the DFT code, 2 runs (9 atoms): 99 to 1,285 s each on 16 vCPUs (AMD EPYC).", "a search of a guest's sites and forms on the learned potential PET-MAD (108 atoms): 56 s on 16 vCPUs (AMD EPYC).", "r²SCAN runs of the wide cell without a guest, in the DFT code, 2 runs (108 atoms): 156 to 742 s each on 16 vCPUs (AMD EPYC, AMD EPYC 9755).", "r²SCAN relaxation and single point of a guest at one site, in the DFT code, 5 runs (108 atoms): 2,189 to 4,992 s each on 16 vCPUs (AMD EPYC 9755, Intel Xeon).", "PBEsol search for the perfect crystal's volume, in the DFT code (1 atoms): 5 s on 8 vCPUs (AMD EPYC).", "PBEsol single points on r²SCAN's structures, in the DFT code, 3 runs (108 atoms): 487 to 857 s each on 16 vCPUs (AMD EPYC, Intel Xeon).", "RPBE search for the perfect crystal's volume, in the DFT code (1 atoms): 5 s on 8 vCPUs (AMD EPYC).", "RPBE single points on r²SCAN's structures, in the DFT code, 3 runs (108 atoms): 754 to 1,363 s each on 16 vCPUs (AMD EPYC, Intel Xeon)."]}